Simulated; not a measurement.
{"property": "local vibrational modes of a defect", "host": "α-Al₂O₃", "formula": "Al2O3", "defect": "Ge on a site of Al paired with an interstitial H", "symbol": "Ge_Al–H_i", "charge": "0", "space_group_of_the_host": "R-3c", "series": ["Local modes of an interstitial H paired with another defect, in α-Al₂O₃", "Local modes of Ge_Al–H_i in α-Al₂O₃, by charge", "Local modes of Ge_Al–H_i(0) across hosts"], "method": "Every value is calculated by DFT, and not measured, in the plane-wave PAW program VASP 6.6.1, and is in the meta-GGA r²SCAN unless it's under another method's name. The cell has 80 sites, on the lattice of r²SCAN in our DFT code, with one mean-value k-point, a cutoff of 500 eV and the PAW files Al, Ge_d, H_GW and O_GW_new. Each run began with a rough one in PBEsol. The form and spin that it starts from were the lowest at this charge in HSE06, in a search of many sites, shapes and spins in our DFT code, on an earlier build, in which this charge is stable for some Fermi levels. That leaves out states whose carrier spreads into the host's bands. Such a search misses a lower form in about 4% of cases. r²SCAN relaxed that start, and moved the light atom (H#1) by ±0.02 Å along three axes. The other force constants began as the perfect supercell's in r²SCAN, with guessed springs for new bonds. Those that a local mode needs were then calculated, by further moves along it, until at least 95% of it lay along calculated moves. That analysis is by our own code. To compare methods, the screened hybrid HSE06 and the GGAs PBEsol and RPBE were each set to relax the defect in that cell, and to move it there along the highest of those modes, up to three (only the highest of a degenerate set), allowing for a small change in their shape. All keep that one lattice. Each method's own would change its values. A stretch's anharmonic levels solve Schrödinger's equation on r²SCAN's curve along that mode alone. That leaves out its coupling to bends, rotation and the neighbours' own motion, which matters most for H between two atoms or in a strong hydrogen bond. There is no dispersion term, spin–orbit coupling, temperature or zero-point expansion of the lattice.", "lab_check": "For modes of H, r²SCAN passed a check against 43 measured lines, mostly stretches, in Si, Ge, III–V and II–VI compounds and oxides. Taking the anharmonic fundamental where one is given, it was 3.3% off on average and 12% at worst, and its changes between defects in one host were 15% off, with the right sign in all 61 that were over 3%. Ten of those stretches have only a harmonic value, which was 5% too high on average. With the same anharmonic shifts, HSE06 was about 4% off (mostly too high), PBEsol 6% (mostly too low) and RPBE 3%. Over both H and heavier atoms, 45 isotope shifts were 4.6% off. Most of the measured lines were read in abstracts, reviews and tables, and no mode in a gap of the host's bands was among them.", "known_error": "In 95 defects in oxides, nitrides and other crystals with wide gaps, a cell of about twice this size changed local modes by 0.5% on average and 2.6% at most, but for one that relaxed otherwise. A 2×2×2 k-mesh changed those of about 120 defects by 0.2% on average and 3% at most. Harder PAW files at 950 eV changed 115 defects' modes by 0.5% on average and 7% at most. Moving every atom changed three defects' by at most 0.2%. A mode near a band's edge can count as local in one cell and not in another, and one can be missed if it's weakly localised, above all in a gap, or if it lies mostly on a displaced neighbour. Under 1,000 cm⁻¹ HSE06's values, which come from its forces, are now and then rough. ", "definitions": "A local mode here lies outside the perfect crystal's phonon bands (over 1% above their top, or in a gap and 2.5% clear of them), and has at least 30% of its kinetic energy on the light atoms and their neighbours. The defect's other atoms may have modes of their own, which are given apart, and only where they were calculated and lie over 2% above the bands. The point group is that of the atoms within about 3 Å of the defect, to 0.05 Å. Modes that it makes degenerate are given as one, at their mean, since the cell's shape and its k-points can split them, and can lower the point group too. Wavenumbers are harmonic unless they're called anharmonic, and are for each element's commonest isotope. Whether a mode shows in infrared absorption or Raman scattering isn't calculated. A light atom's force constants and own wavenumbers are with every other atom held, along its three principal axes, and aren't lines of a spectrum. Its quartiles are those of the wavenumbers among which its kinetic energy along that axis is shared once all atoms move. Inside the host's bands these are rough, since they rest mostly on the perfect crystal's force constants, and are no sharp lines. A small v is a vacancy.", "structure_in_r²SCAN": {"shape": "One H lies between the sites, with 1 Ge at 1.48 Å, 6 O at 2.11 to 2.14 Å and 1 Al at 2.14 Å. One Ge lies on a 6-fold site of Al, with 1 H at 1.48 Å and 6 O at 1.99 to 2.06 Å. Those two atoms are 1.48 Å apart.", "point_group": "C3", "atoms_Å": {"H#1": "0.000 0.000 0.000", "Ge#2": "0.002 0.002 1.485"}, "largest_force_left_eV/Å": 0.007}, "electrons_in_r²SCAN": {"net_spin_μB": 0, "least_gap_within_one_spin_at_the_k_point_eV": 3.87, "energies_of_other_net_spins_above_it_unrelaxed_eV": {"2 μB": 3.64}}, "top_of_the_host's_phonon_bands_in_r²SCAN": "877 cm⁻¹, from the force constants of a perfect cell of 190 sites. Those lack the long-range field of the longest longitudinal optical waves, which may lie higher, or in a gap. Without that field a gap among the optical bands can also close, and a mode in it then isn't listed.", "local_modes": [{"r²SCAN_wavenumber_cm⁻¹": 2354, "degeneracy": 1, "lies": "168% above the host's phonon bands", "motion": "It mainly stretches Ge#2–H#1.", "shares_of_its_kinetic_energy": {"H#1": 0.99}, "moves_for_a_longest_of_1": {"H#1": "0.00 0.00 -1.00"}, "changes_of_bonds_with_those_moves": {"H#1–Ge#2": 1.01}, "direction_of_H#1's_move": "0° from the c axis", "isotopes_in_r²SCAN": [{"change": "D in place of H at H#1", "wavenumber_cm⁻¹": 1677, "shift_cm⁻¹": -676.7, "ratio_of_H's_to_D's": 1.404}], "anharmonic_in_r²SCAN": {"fundamental_cm⁻¹": 2311, "change_from_the_harmonic_%": -1.8, "first_overtone_cm⁻¹": 4586, "fundamental_with_D_cm⁻¹": 1655, "ratio_of_H's_to_D's": 1.397, "change_in_Ge#2–H#1_in_Å_and_energy_in_eV": ["-0.305 1.477", "-0.153 0.292", "0.000 0.000", "0.153 0.195", "0.305 0.660", "0.458 1.301"]}, "by_method_cm⁻¹": {"r²SCAN": 2354, "HSE06": 2371, "PBEsol": 2239, "RPBE": 2283}, "methods'_range_as_%_of_their_mean": 5.7}, {"r²SCAN_wavenumber_cm⁻¹": 1266, "degeneracy": 2, "split_in_this_cell_into_cm⁻¹": [1267, 1266], "lies": "44% above the host's phonon bands", "motion": "H#1 moves across its bond to Ge#2: a bend, or wag.", "shares_of_its_kinetic_energy": {"H#1": 0.92}, "isotopes_in_r²SCAN": [{"change": "D in place of H at H#1", "wavenumber_cm⁻¹": 938, "shift_cm⁻¹": -328.5, "ratio_of_H's_to_D's": 1.35}], "by_method_cm⁻¹": {"r²SCAN": 1267, "HSE06": 1246, "PBEsol": 1179, "RPBE": 1217}, "methods'_range_as_%_of_their_mean": 7.2}], "light_atoms_in_r²SCAN": [{"atom": "H#1", "neighbours_Å": {"Ge#2": 1.485}, "principal_axes": [{"axis": "0.00 0.00 1.00", "force_constant_eV/Å²": 20.2, "own_wavenumber_cm⁻¹": 2337, "quartiles_cm⁻¹": [2350, 2350, 2350]}, {"axis": "-0.23 0.97 0.00", "force_constant_eV/Å²": 5.53, "own_wavenumber_cm⁻¹": 1221, "quartiles_cm⁻¹": [1270, 1270, 1270]}, {"axis": "0.97 0.23 0.00", "force_constant_eV/Å²": 5.51, "own_wavenumber_cm⁻¹": 1220, "quartiles_cm⁻¹": [1270, 1270, 1270]}], "harmonic_zero_point_energy_saved_by_D_meV": 85}], "bonds_by_method_Å": {"H#1–Ge#2": {"r²SCAN": 1.485, "HSE06": 1.481, "PBEsol": 1.507, "RPBE": 1.501}}, "host_crystal": {"primitive_cell_Å": ["-4.7596 0.0000 0.0000", "2.3798 -4.1219 0.0000", "-2.3798 1.3740 4.3321"], "supercell_matrices": {"80 sites": [[-2, -2, 0], [-2, 0, 0], [0, 0, -2]]}}, "run_times": ["r²SCAN relaxation, force constants and local modes, in VASP, in the small cell (81 atoms): 1,446 s on 16 vCPUs (AMD EPYC).", "HSE06 relaxation and displacements, in VASP, in the small cell (81 atoms): 2,013 s on 16 vCPUs (Intel Xeon).", "PBEsol relaxation and displacements, in VASP, in the small cell (81 atoms): 214 s on 16 vCPUs (Intel Xeon).", "RPBE relaxation and displacements, in VASP, in the small cell (81 atoms): 183 s on 16 vCPUs (AMD EPYC).", "r²SCAN single point at another spin, in VASP, in the small cell (81 atoms): 86 s on 16 vCPUs (AMD EPYC)."]}